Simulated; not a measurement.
{"title": "Ordered monolayers of R–COOH (R = dodecyl) on bare Ir(111)", "method": "Plane-wave PAW DFT in VASP 6.6.1, at 0 K with no vibrations. rev-vdW-DF2 relaxed the structures, and r²SCAN+rVV10, optB88-vdW and BEEF-vdW are single points on those. The three vdW-DFs use VASP's recommended PAW datasets at 500 eV, and r²SCAN+rVV10 harder ones at 600 eV. The single points have real-space projectors, a dipole correction and on a metal a finer mesh of k-points than the relaxations. Smearing is Gaussian, of 0.15 eV on a metal and otherwise 0.03, and energies are extrapolated to none. At each density, rigid molecules with extended chains were packed from random starts, the learned potential PET-MAD-S with D3 relaxed and varied the best of those, and DFT relaxed the lowest few. The free molecule is the lowest of up to four conformers, with its chain extended.", "known_errors": "This kind of calculation missed our marks against measured monolayers, each of which was compared at its measured density, or else at the one with the lowest energy per molecule. For 33 layers the change of work function was off by 0.5 to 0.6 eV (69 to 87%, by the functional), mostly too negative, which is about as poor as guessing one value. Only 8 of those were measured from a clean face, and there rev-vdW-DF2 was off by 0.4 eV (56%). The tilts of 22 were off by 23° (109%), mostly too large. The thicknesses of 13 were off by 18%, and the densities of 18 by 19%, both mostly too small. The energies are unchecked. A second, harder search of 55 random layers found a packing over 0.1 eV lower for 3 of them, by up to 0.3 eV (16%). It moved their changes of work function, which depend strongly on the packing, by about 0.14 eV (12%) on average, and by up to 1.6 eV. Finer k-points moved 16 layers' energies by at most 0.02 eV (0.3% on average). The layer is a perfect crystal with at most three molecules in its cell, on a flat face. So small a cell can space the heads unevenly, which overstates a layer's crowding. A real layer has disordered chains, domains and pinholes, and may rebuild the face, as thiolates do on Cu, Ag and Au by binding adatoms. The search started from the stated form of the head, with acidic protons free to move, so another form may be lower. No barrier to forming the layer, or to its falling apart, was calculated. The energies leave out the entropy that a gas loses on binding, and any solvent, so they don't by themselves say which density forms. ", "face": {"name": "bare Ir(111)", "made": "The slab was cut from the bulk crystal, with 4 atomic layers. The lowest 2 are held at the bulk's places. It keeps the lattice constants of r²SCAN+rVV10, and was relaxed again in each layer's own cell."}, "molecule": {"formula": "C₁₃H₂₆O₂", "smiles": "OC(=O)CCCCCCCCCCCC", "R": "dodecyl"}, "equation": "R–COOH → RCOO* + ½ H₂", "notation": "* marks what is on the face, and a negative energy is downhill from the clean face and the gas. A tilt is from the face's normal, and the thickness runs from the clean face's highest atom to each molecule's highest, both other than H, and is averaged over the cell's molecules. The change of work function is that of the vacuum level over the face, against that under the slab.", "layers": [{"molecules_per_nm²": 5.24, "area_per_molecule_Å²": 19.1, "molecules_in_the_cell": 1, "k_points": "10×10", "energy_of_the_equation_per_molecule_eV": {"rev-vdW-DF2": -1.64, "r²SCAN+rVV10": -1.78, "optB88-vdW": -2.1, "BEEF-vdW": -1.31}, "energy_per_area_in_rev-vdW-DF2_eV_per_nm²": -8.6, "change_of_work_function_eV": {"rev-vdW-DF2": -2.38, "r²SCAN+rVV10": -2.37, "optB88-vdW": -2.32, "BEEF-vdW": -2.18}, "work_function_of_the_clean_slab_eV": {"rev-vdW-DF2": 5.79, "r²SCAN+rVV10": 5.64, "optB88-vdW": 5.77, "BEEF-vdW": 5.72}, "tilt_of_each_tail_degrees": [5], "thickness_Å": 18.0, "gauche_bonds_within_the_cell's_tails": 0, "each_molecule's_bonds_to_the_face_Å": ["O–Ir 2.11, O–Ir 2.12"], "packings_relaxed_with_the_potential": 58, "DFT's_other_packings_above_it_eV_per_molecule": [0.0, 0.05]}, {"molecules_per_nm²": 4.49, "area_per_molecule_Å²": 22.3, "molecules_in_the_cell": 2, "k_points": "5×9", "energy_of_the_equation_per_molecule_eV": {"rev-vdW-DF2": -1.76, "r²SCAN+rVV10": -1.96, "optB88-vdW": -2.23, "BEEF-vdW": -1.21}, "energy_per_area_in_rev-vdW-DF2_eV_per_nm²": -7.9, "change_of_work_function_eV": {"rev-vdW-DF2": -2.02, "r²SCAN+rVV10": -2.01, "optB88-vdW": -1.96, "BEEF-vdW": -1.85}, "work_function_of_the_clean_slab_eV": {"rev-vdW-DF2": 5.78, "r²SCAN+rVV10": 5.64, "optB88-vdW": 5.77, "BEEF-vdW": 5.72}, "tilt_of_each_tail_degrees": [39, 38], "thickness_Å": 14.8, "gauche_bonds_within_the_cell's_tails": 0, "each_molecule's_bonds_to_the_face_Å": ["O–Ir 2.10, O–Ir 2.11", "O–Ir 2.11, O–Ir 2.11"], "packings_relaxed_with_the_potential": 80, "DFT's_other_packings_above_it_eV_per_molecule": [0.07, 0.16]}, {"molecules_per_nm²": 3.93, "area_per_molecule_Å²": 25.5, "molecules_in_the_cell": 1, "k_points": "8×9", "energy_of_the_equation_per_molecule_eV": {"rev-vdW-DF2": -1.72, "r²SCAN+rVV10": -1.89, "optB88-vdW": -2.17, "BEEF-vdW": -1.17}, "energy_per_area_in_rev-vdW-DF2_eV_per_nm²": -6.7, "change_of_work_function_eV": {"rev-vdW-DF2": -1.98, "r²SCAN+rVV10": -1.97, "optB88-vdW": -1.92, "BEEF-vdW": -1.83}, "work_function_of_the_clean_slab_eV": {"rev-vdW-DF2": 5.78, "r²SCAN+rVV10": 5.63, "optB88-vdW": 5.77, "BEEF-vdW": 5.71}, "tilt_of_each_tail_degrees": [48], "thickness_Å": 13.1, "gauche_bonds_within_the_cell's_tails": 0, "each_molecule's_bonds_to_the_face_Å": ["O–Ir 2.11, O–Ir 2.12"], "packings_relaxed_with_the_potential": 76, "DFT's_other_packings_above_it_eV_per_molecule": [0.02, 0.04]}], "between_the_densities": {"molecules_per_nm²_with_the_lowest_energy_per_molecule": {"rev-vdW-DF2": 4.49, "r²SCAN+rVV10": 4.49, "optB88-vdW": 4.49, "BEEF-vdW": 5.24}, "one_density_is_within_0.05_eV_of_the_lowest_in_every_method": false, "energy_of_each_added_molecule_eV": {"from 3.93 to 4.49 per nm²": {"rev-vdW-DF2": -2.1, "r²SCAN+rVV10": -2.4, "optB88-vdW": -2.6, "BEEF-vdW": -1.5}, "from 4.49 to 5.24 per nm²": {"rev-vdW-DF2": -0.9, "r²SCAN+rVV10": -0.7, "optB88-vdW": -1.3, "BEEF-vdW": -1.9}}, "note": "An added molecule's energy is a small difference between two layers, which magnifies their errors several times."}, "structure_of_one_layer": {"molecules_per_nm²": 4.49, "cell_Å": [[-9.488, -2.348, 0.0], [0.0, -4.695, 0.0], [0.0, 0.0, 42.0]], "atoms_Å": ["Ir -2.71 -3.13 1.00 held", "Ir -1.36 -3.91 3.21 held", "Ir -0.00 -4.69 5.49", "Ir -8.10 -3.13 7.66", "Ir 0.00 -3.13 1.00 held", "Ir -8.13 -6.26 3.21 held", "Ir -6.80 -2.36 5.42", "Ir -5.42 -3.14 7.59", "Ir -1.36 -0.78 1.00 held", "Ir 0.00 -1.57 3.21 held", "Ir -8.14 -4.70 5.43", "Ir -6.73 -5.49 7.58", "Ir -6.78 -5.48 1.00 held", "Ir -5.42 -1.57 3.21 held", "Ir -4.05 -2.36 5.42", "Ir -2.75 -3.13 7.67", "Ir -8.13 -3.13 1.00 held", "Ir -6.78 -3.91 3.21 held", "Ir -5.42 -4.70 5.39", "Ir -4.11 -5.49 7.58", "Ir -5.42 -3.13 1.00 held", "Ir -4.07 -3.91 3.21 held", "Ir -2.70 -4.70 5.43", "Ir -1.39 -0.76 7.66", "Ir -4.07 -5.48 1.00 held", "Ir -2.71 -1.57 3.21 held", "Ir -1.35 -2.34 5.49", "Ir 0.03 -3.10 7.66", "O -9.26 -5.32 9.74", "C -8.49 -4.45 10.29", "O -8.05 -3.38 9.76", "C -7.99 -4.83 11.66", "C -7.01 -3.86 12.33", "C -6.30 -4.54 13.50", "C -5.41 -3.61 14.32", "C -4.67 -4.36 15.43", "C -3.75 -3.48 16.29", "C -3.07 -4.26 17.41", "C -2.15 -3.41 18.29", "C -1.49 -4.21 19.41", "C -0.58 -3.38 20.32", "C 0.10 -4.21 21.41", "C 1.01 -3.37 22.31", "H -8.86 -5.03 12.31", "H -7.50 -5.81 11.50", "H -6.27 -3.51 11.59", "H -7.55 -2.96 12.68", "H -5.70 -5.38 13.12", "H -7.06 -4.99 14.18", "H -6.02 -2.80 14.76", "H -4.68 -3.11 13.65", "H -5.41 -4.85 16.09", "H -4.07 -5.18 14.99", "H -4.34 -2.65 16.72", "H -2.98 -3.01 15.64", "H -2.49 -5.10 16.97", "H -3.84 -4.73 18.05", "H -1.37 -2.95 17.66", "H -2.73 -2.57 18.72", "H -0.90 -5.04 18.97", "H -2.27 -4.70 20.02", "H 0.19 -2.87 19.71", "H -1.18 -2.57 20.79", "H -0.67 -4.71 22.02", "H 0.69 -5.02 20.93", "H 1.50 -3.99 23.08", "H 0.45 -2.58 22.82", "H 1.81 -2.88 21.72", "O -2.79 1.30 9.76", "C -2.38 0.20 10.29", "O -1.60 -0.65 9.76", "C -3.03 -0.16 11.61", "C -2.22 -1.04 12.57", "C -1.19 -0.24 13.36", "C -0.58 -1.01 14.53", "C 0.35 -0.16 15.40", "C 1.00 -0.94 16.55", "C 1.90 -0.08 17.44", "C 2.58 -0.86 18.56", "C 3.48 0.01 19.44", "C 4.14 -0.75 20.59", "C 5.06 0.13 21.44", "C 5.72 -0.63 22.59", "H -3.38 0.76 12.10", "H -3.94 -0.71 11.28", "H -2.93 -1.51 13.28", "H -1.75 -1.85 12.01", "H -1.66 0.68 13.75", "H -0.39 0.10 12.67", "H -0.03 -1.89 14.16", "H -1.40 -1.41 15.17", "H 1.15 0.28 14.77", "H -0.22 0.70 15.81", "H 1.58 -1.78 16.14", "H 0.20 -1.39 17.17", "H 1.30 0.74 17.88", "H 2.67 0.41 16.81", "H 1.81 -1.35 19.19", "H 3.18 -1.69 18.12", "H 2.89 0.85 19.84", "H 4.27 0.47 18.81", "H 3.36 -1.19 21.24", "H 4.72 -1.61 20.19", "H 5.84 0.56 20.79", "H 4.48 0.98 21.84", "H 6.39 0.02 23.17", "H 6.31 -1.48 22.22", "H 4.96 -1.03 23.29"]}, "run_times": ["rev-vdW-DF2 relaxation of a molecule in VASP, with the learned potential PET-MAD-S choosing the steps, 2 runs (41 atoms): 335 to 336 s each on 32 vCPUs (AMD EPYC).", "single points of a molecule in VASP, in rev-vdW-DF2, optB88-vdW, BEEF-vdW (41 atoms): 373 s on 32 vCPUs (AMD EPYC).", "single points of a molecule in VASP, in r²SCAN+rVV10 (41 atoms): 443 s on 32 vCPUs (AMD EPYC).", "rev-vdW-DF2 relaxation of a molecule in VASP, with the learned potential PET-MAD-S choosing the steps (2 atoms): 160 s on 8 vCPUs (AMD EPYC).", "single points of a molecule in VASP, in rev-vdW-DF2, optB88-vdW, BEEF-vdW (2 atoms): 206 s on 8 vCPUs (AMD EPYC).", "single points of a molecule in VASP, in r²SCAN+rVV10 (2 atoms): 183 s on 8 vCPUs (AMD EPYC).", "search over packings with the learned potential PET-MAD-S and D3, 2 runs (52 to 56 atoms): 299 to 390 s each on 16 vCPUs (AMD EPYC, Intel Xeon).", "rev-vdW-DF2 relaxation in VASP, with the learned potential PET-MAD-S choosing the steps, 10 runs (52 to 108 atoms): 715 to 5,500 s each on 32 vCPUs (AMD EPYC, Intel Xeon).", "rev-vdW-DF2 relaxation in VASP, with the learned potential PET-MAD-S choosing the steps, 8 runs (12 to 28 atoms): 616 to 2,113 s each on 16 vCPUs (AMD EPYC, Intel Xeon).", "single points in VASP, in rev-vdW-DF2, optB88-vdW, BEEF-vdW, 5 runs (52 to 108 atoms): 1,339 to 6,004 s each on 32 vCPUs (AMD EPYC).", "single points in VASP, in r²SCAN+rVV10, 6 runs (12 to 108 atoms): 1,293 to 7,629 s each on 32 vCPUs (AMD EPYC, Intel Xeon).", "single points in VASP, in rev-vdW-DF2, with spin, 3 runs (52 to 108 atoms): 576 to 1,607 s each on 32 vCPUs (AMD EPYC).", "single points in VASP, in rev-vdW-DF2, optB88-vdW, BEEF-vdW, 5 runs (12 to 28 atoms): 1,481 to 3,554 s each on 16 vCPUs (AMD EPYC).", "search over packings with the learned potential PET-MAD-S and D3 (108 atoms): 711 s on 32 vCPUs (AMD EPYC)."]}